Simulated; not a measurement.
{"formula": "Zr9Mo4P", "space_group": "P6_3/mmc", "property": "orbital make-up of the electronic states", "method": {"name": "r²SCAN, with Löwdin's projections of the states", "program": "our DFT code", "known_error": "In our tests on 61 crystals, our DFT code and VASP agreed within 0.05 eV on a centre and 1 point on a share nine times in ten, but another choice of orbitals often changes a share by 10 to 60% of itself, and typically moves a centre by 0.1 eV, or by 0.3 for an early metal's d and 0.7 for a metal's p."}, "notes": ["Our DFT code projects the states on free atoms' orbitals, made orthogonal by Löwdin's method, and our own script averages over energy, so counts and shares are approximate.", "A shell's centre is the mean energy of the middle 80% of its filled states, over all its element's atoms, and its marks are the means around their 10% and 90% points. Its count includes its share of the bonds, so a formally empty shell has one too.", "Energies are from the Fermi level, and states are counted down to −17 eV. A shell may have gaps between its marks, so its centre is a mean and needn't be a level. Weight in a distant band can pull a mark far out, and the centre too.", "Densities of states are of both spins, and are converged to about 5%, except beside narrow peaks and in dips. Those at the Fermi level are averaged over about 0.1 eV, so beside a steep edge they take in its tail.", "The rest of the states lies in shells that aren't named, such as most elements' outer s, or in no orbital, as between the atoms. Most metals' empty p shells aren't projected on, so their neighbours' counts and shares take in part of that weight."], "values": {"filled_shells": {"Zr 4d": {"electrons_per_atom": 3.0, "centre_eV": -1.65, "lower_mark_eV": -3.7, "upper_mark_eV": -0.4}, "Mo 4d": {"electrons_per_atom": 5.3, "centre_eV": -2.08, "lower_mark_eV": -3.6, "upper_mark_eV": -0.6}, "P 3p": {"electrons_per_atom": 3.9, "centre_eV": -4.17, "lower_mark_eV": -5.0, "upper_mark_eV": -1.9}}, "states_at_the_fermi_level_per_eV_per_atom": 0.71, "mean_states_per_eV_per_atom_in_ranges_from_the_fermi_level": {"−1.5 to 0 eV": 1.1, "−0.3 to 0 eV": 0.77, "0 to 0.3 eV": 0.93, "0 to 1.5 eV": 1.09}, "shares_at_the_fermi_level_percent": {"Zr 4d": 64, "Mo 4d": 24, "P 3p": 1, "the rest": 12}, "states_at_the_fermi_level_per_eV_per_atom_of_its_element": {"Zr 4d": 0.7, "Mo 4d": 0.59, "P 3p": 0.098}}, "structure": {"cell": {"a": 8.714, "c": 8.702}, "sites": [["Zr", "6h", 0.5379, 0.0758, 0.25], ["Zr", "12k", 0.1979, 0.3958, 0.0464], ["Mo", "2a", 0, 0, 0], ["Mo", "6h", 0.8922, 0.7844, 0.25], ["P", "2c", "1/3", "2/3", 0.25]], "relaxed_in": "r²SCAN", "starting_structure": "a guess, made by putting other elements into another crystal's structure, and relaxing or resizing it with learned potentials"}, "ground_state": {"method": "r²SCAN", "program": "our DFT code", "energy_above_hull_meV_per_atom": 32, "magnetic_order": "none"}, "notes_on_the_results": {"notes": ["Within 1.5 eV of the Fermi level the density of states, per eV and atom and averaged over about 0.1 eV, is highest (1.72) at −1.35 eV. It stays above half of that from −2.18 to −0.28 eV, which reaches beyond those 1.5 eV. Within 1.5 eV of the Fermi level it is lowest (0.71) at the Fermi level."]}, "run_times": {"this_property": ["Our DFT code, r²SCAN single point with density of states (28 atoms, 100 k-points, 648-point k-mesh for the density of states): 98 s on 16 vCPUs (Intel Xeon)."]}}